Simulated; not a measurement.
{"series": "Selective deposition: each precursor on a layer of benzotriazole on bare TiN(100)", "what_changes": "the precursor", "about": "These values are gathered from the members' own records, and the series may have further members that aren't given here. A pair of members is compared in the methods that have both. The methods disagree on it if two put it in opposite orders, each by more than any stated margin, and it's otherwise too close to tell if one is within that margin. Signs are counted likewise. A percentage is null where the mean size is within the margin. Agreement between methods doesn't show that they're right.", "quantities": [{"quantity": "the whole precursor's adsorption energy on the full layer, in eV", "methods_and_checks": ["Plane-wave PAW DFT on slabs in the DFT code. Learned potentials proposed the structures, r²SCAN+rVV10 converged them, and any other method is a single point on those. Energies have no zero-point terms. Each member has the fastest of its searched reactions, by transition-state theory at 250 °C and 10 Pa, so the sort can change along the series. A product can fall back until its by-product leaves, or until a further step uses it up, which is assumed to take a second. An H atom that splits off an arriving molecule on a metal is assumed not to return. The layer is one packing in a small periodic cell, on an ideal slab, and a missing molecule repeats in every cell. A real layer has a range of gaps, and boundaries and dirt, and can spread aside to make room. A co-reactant can also change it, as by hydrolysing a silane's remaining ligands. So these numbers don't say whether a real film grows. No barrier in a layer has been checked against a measurement. Forty cases on layers were searched again, from another seed and with twice the effort. In r²SCAN+rVV10, 76 bound states moved by 0.06 eV on average (5% of the binding), and three were lower by 0.2 to 0.9 eV. 126 reactions' tops moved by 0.15 eV (13% of their mean distance from the gas's level): 12 were lower by 0.2 to 1.3 eV, and 14 higher by 0.2 to 1.0. So the fastest rate at 250 °C moved over a hundredfold on 17 of 75 faces. Both searches share their potentials and their rules for sites, and can miss the same path. These are calculated steps on ideal slabs, and no forecast of whether or where a film grows, even where the methods agree. A rule that we built on such steps called 22 of 50 published cases of selective deposition rightly (44%), where always saying “no selectivity” gets 25."], "members": [{"member": "MoO₂Cl₂ [dichlorodioxomolybdenum]", "r²SCAN+rVV10": -0.48, "rev-vdW-DF2": -0.41, "optB88-vdW": -0.56}, {"member": "Ru(EtCp)₂ [bis(ethylcyclopentadienyl)ruthenium]", "r²SCAN+rVV10": -0.69, "rev-vdW-DF2": -0.63, "optB88-vdW": -0.89}]}, {"quantity": "the energy of the fastest reaction's top on the full layer, from the reactants, in eV"}, {"quantity": "the whole precursor's adsorption energy on the layer with one molecule missing, in eV", "methods_and_checks": ["Plane-wave PAW DFT on slabs in the DFT code. Learned potentials proposed the structures, r²SCAN+rVV10 converged them, and any other method is a single point on those. Energies have no zero-point terms. Each member has the fastest of its searched reactions, by transition-state theory at 250 °C and 10 Pa, so the sort can change along the series. A product can fall back until its by-product leaves, or until a further step uses it up, which is assumed to take a second. An H atom that splits off an arriving molecule on a metal is assumed not to return. The layer is one packing in a small periodic cell, on an ideal slab, and a missing molecule repeats in every cell. A real layer has a range of gaps, and boundaries and dirt, and can spread aside to make room. A co-reactant can also change it, as by hydrolysing a silane's remaining ligands. So these numbers don't say whether a real film grows. No barrier in a layer has been checked against a measurement. Forty cases on layers were searched again, from another seed and with twice the effort. In r²SCAN+rVV10, 76 bound states moved by 0.06 eV on average (5% of the binding), and three were lower by 0.2 to 0.9 eV. 126 reactions' tops moved by 0.15 eV (13% of their mean distance from the gas's level): 12 were lower by 0.2 to 1.3 eV, and 14 higher by 0.2 to 1.0. So the fastest rate at 250 °C moved over a hundredfold on 17 of 75 faces. Both searches share their potentials and their rules for sites, and can miss the same path. These are calculated steps on ideal slabs, and no forecast of whether or where a film grows, even where the methods agree. A rule that we built on such steps called 22 of 50 published cases of selective deposition rightly (44%), where always saying “no selectivity” gets 25."], "members": [{"member": "MoO₂Cl₂ [dichlorodioxomolybdenum]", "note": "It binds more strongly beyond a barrier to its entry.", "r²SCAN+rVV10": -0.44, "rev-vdW-DF2": -0.37, "optB88-vdW": -0.51}, {"member": "Ru(EtCp)₂ [bis(ethylcyclopentadienyl)ruthenium]", "r²SCAN+rVV10": -0.68, "rev-vdW-DF2": -0.58, "optB88-vdW": -0.82}]}, {"quantity": "the energy of the fastest reaction's top on the layer with one molecule missing, from the reactants, in eV"}]}